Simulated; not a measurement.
{"property": "nucleation of a metal on a surface: a small cluster, flat against heaped", "metal": "Au", "atoms": 6, "substrate": "bare β-Mo₂N(001)", "series": ["Au clusters on bare β-Mo₂N(001), by the number of atoms", "Clusters of 6 atoms on bare β-Mo₂N(001), by the metal", "Clusters of 6 Au atoms, by the substrate"], "slab": "The slab was cut from the bulk crystal, with 4 atomic layers. The lowest 2 are held at the bulk's places. Its cell has 96 atoms. In r²SCAN+rVV10 this slab is slightly lower with weak magnetic moments, which may be an artefact of the functional.", "method": "Plane-wave PAW DFT, with a dipole correction, a 3×3 k-mesh and 0.15 eV of Gaussian smearing, from which the energies are extrapolated to none. PBEsol (cutoff 510 eV) chose the structures. r²SCAN+rVV10 (510 eV) and RPBE (510 eV) relaxed those again wherever they give a value, with no wider search. All are on r²SCAN+rVV10's lattice. In the DFT code each final energy had a search for lower electronic states with collinear spins, which doesn't try every magnetic order. There is no spin–orbit, zero-point or thermal term, and no vibrations were calculated. The free atom is in each method's lowest state, which needn't be the real atom's.", "search": "The learned potentials PET-MAD-S v1.6.0 and PET-OMat-S v1.0.0 (with D3) and a third one relaxed 490 random, grown and altered starts, and any that split or came within 4.3 Å of its periodic image was dropped. PBEsol at 450 eV on a 2×2 k-mesh shifted off Γ began to relax 15 of their low structures, and went on with 5, of which 2 had the full settings. A potential also chose some of the relaxations' steps, but every structure here ends on DFT's own forces (at most 0.06 eV/Å, or 0.08 in the other relaxed methods).", "definitions": "A cluster is heaped if an atom sits on top of others, or stands over 1.2 Å above one and clearly further from the slab, so an upright one counts. Any other is called flat, and can be tilted, puckered or even three-dimensional. Either may be a saddle. One under which a bond of the slab has parted counts apart, as reacted. Reactions, alloying and defects weren't searched for. But for their difference, the energies are of the lower of flat and heaped, and a positive binding is a gain.", "known_errors": "This method missed our own marks against measurements. In r²SCAN+rVV10, dimers' binding on metals had a median error of 47% (0.09 eV; always guessing the measured median gives 34%), too strong in 6 of 14, with the right sign in 10 of 11 changes over 0.1 eV. Lone atoms' binding, nearly all on metals, had a median error of 26% (0.53 eV; always guessing the measured median gives 15%), too strong in 21 of 26, with the right sign in 48 of 62 changes over 0.1 eV. Whether the flat cluster of six is the lower gave the observed wetting in 50 of 59 pairs, and wrongly said 'wets' in 9 and 'does not wet' in 0, while guessing that metals alone are wetted gets 50. No nitride, silica or passivated face was among these. A search of twice the effort from another seed, on 25 random pairs of this sort, ended over 0.1 eV lower for 8 of 129 structures and as much higher for 1 (by at most 1.2 eV, or 11% of that one's binding against free atoms). It found 6 forms that the first hadn't, and missed 3. With a denser mesh (and a metal one layer thicker) or a wider sheet, the binding per atom of 12 clusters of four against free atoms moved by at most 0.09 eV (2%). Heaped less flat moved by at most 0.11 eV (10% of its mean size), but for one case whose new search missed the lowest heap, by 2.0 eV.", "doubts": ["Some of these results are doubtful; see the notes after them."], "note": "Its flat form's atoms differ in height by 1.0 Å, so that form isn't a level layer.", "energies_eV": {"binding per atom, against lone adatoms": {"PBEsol": -0.09, "r²SCAN+rVV10": -0.06, "RPBE": -0.16}, "binding of the last atom, against a lone adatom": {"PBEsol": -0.65, "r²SCAN+rVV10": -0.64, "RPBE": -0.69}, "energy per atom over the bulk metal": {"PBEsol": -0.15, "r²SCAN+rVV10": -0.11, "RPBE": -0.29}, "binding per atom, against free atoms": {"PBEsol": 3.88, "r²SCAN+rVV10": 3.93, "RPBE": 2.75}, "binding against two clusters, of 4 and 2 atoms": {"PBEsol": 1.63, "r²SCAN+rVV10": 1.68, "RPBE": 0.83}, "binding against two clusters, of 3 and 3 atoms": {"PBEsol": 0.65, "r²SCAN+rVV10": 0.78, "RPBE": 0.4}}, "agreement_on_the_sign": {"binding per atom, against lone adatoms": "all 3 methods agree"}, "changes_of_form": ["In RPBE the flat cluster became heaped."], "forms_not_found": {"heaped": "Of the heaped structures that PBEsol followed, 6 became flat."}, "structures_in_PBEsol": {"surface_cell_ang": [[12.01, 0.0], [0.0, 12.01]], "flat": {"shape": "three-dimensional", "raised_atoms": 0, "distances_between_neighbours_ang": [2.62, 2.62, 2.62, 2.62, 2.68], "each_atom's_nearest_in_the_slab_ang": ["Mo 2.72, Mo 2.78, Mo 2.79, Mo 2.93", "Mo 2.73, Mo 2.78, Mo 2.79, Mo 2.92", "Mo 2.73, Mo 2.78, Mo 2.79, Mo 2.92", "Mo 2.72, Mo 2.78, Mo 2.79, Mo 2.93", "Mo 2.90, N 3.11", "Mo 2.89, N 3.03"], "heights_over_the_clean_slab's_highest_atom_but_H_ang": [1.55, 1.55, 1.55, 1.55, 2.55, 2.52], "largest_move_of_a_slab_atom_but_H_ang": 0.22, "bader_charge_e": -2.38, "atoms'_Hirshfeld_moments_muB": [0.0, 0.0, 0.0, 0.0, 0.0, 0.0], "moment_of_the_cell_muB": 0.0, "work_function_eV": 4.6, "binding_within_the_cluster_lifted_off_and_frozen_eV": 9.39, "binding_of_that_frozen_cluster_to_the_slab_eV": 13.89, "distance_to_its_periodic_image_ang": 5.8, "atoms_from_its_middle_ang": ["Au 0.14 3.12 -0.33", "Au 3.14 0.10 -0.33", "Au -0.10 -3.14 -0.33", "Au -3.12 -0.14 -0.33", "Au -0.97 0.98 0.68", "Au 0.92 -0.92 0.64"], "nearest_slab_atoms_ang": ["Mo -4.50 -1.49 -2.25", "Mo 1.49 4.50 -2.25", "Mo -1.46 -4.52 -2.25", "Mo 4.52 1.46 -2.25", "Mo 1.50 -4.49 -2.16", "Mo 4.49 -1.50 -2.16", "Mo -4.46 1.47 -2.16", "Mo -1.47 4.46 -2.16", "Mo 1.60 1.57 -2.13", "Mo -1.57 -1.59 -2.13", "Mo 1.50 -1.50 -2.14", "Mo -1.47 1.47 -2.14", "N 0.01 -0.01 -2.10", "N -5.99 -0.01 -2.01", "N 0.01 5.99 -2.01", "N -3.05 -3.07 -1.92", "N 3.08 3.05 -1.92"]}}, "lone_adatom": {"binding_against_the_free_atom_eV": {"PBEsol": 3.97, "r²SCAN+rVV10": 3.98, "RPBE": 2.91}, "in_PBEsol": {"each_atom's_nearest_in_the_slab_ang": ["Mo 2.79, Mo 2.79, Mo 2.83, Mo 2.83"], "heights_over_the_clean_slab's_highest_atom_but_H_ang": [1.56], "largest_move_of_a_slab_atom_but_H_ang": 0.05, "bader_charge_e": -0.57, "atoms'_Hirshfeld_moments_muB": [0.0], "moment_of_the_cell_muB": 0.0, "work_function_eV": 4.09}}, "free_atom's_unpaired_electrons": {"PBEsol": 1.0, "r²SCAN+rVV10": 1.0, "RPBE": 1.0}, "bulk_metal_cohesive_energy_eV": {"PBEsol": 3.73, "r²SCAN+rVV10": 3.82, "RPBE": 2.46}, "clean_slab_in_PBEsol": {"work_function_eV": 3.91}, "other_runs": "Those of the lone adatom, the clean slab and the other references are in this pair's record of two atoms, and each smaller cluster's in its own.", "notes_on_the_results": {"doubts": ["The clean slab is magnetic in r²SCAN+rVV10, which may be an artefact, and the energies there include whatever of that magnetism the metal quenches."]}, "run_times": ["relaxations with a learned potential, and not DFT, 5 runs (102 atoms): 1 to 29 s each on one shared H100.", "search for a cluster's structures on the learned potential PET-MAD-S v1.6.0 (102 atoms): 797 s on 8 vCPUs (AMD EPYC).", "search for a cluster's structures on the learned potential PET-OMat-S v1.0.0 (102 atoms): 464 s on 8 vCPUs (AMD EPYC).", "PBEsol points of a first look at a cluster, in the DFT code, 5 runs (102 atoms): 85 to 296 s each on 8 vCPUs (AMD EPYC, Intel Xeon).", "PBEsol points of a first look at a cluster (first steps chosen on PET-MAD-S v1.6.0, corrected to them), in the DFT code, 5 runs (102 atoms): 102 to 413 s each on 8 vCPUs (AMD EPYC, Intel Xeon).", "PBEsol points of a first look at a cluster (first steps chosen on PET-OMat-S v1.0.0, corrected to them), in the DFT code, 5 runs (102 atoms): 99 to 157 s each on 8 vCPUs (AMD EPYC, AMD EPYC 9755).", "PBEsol points that relax a cluster (first steps chosen on PET-MAD-S v1.6.0, corrected to them), in the DFT code, 2 runs (102 atoms): 185 to 210 s each on 8 vCPUs (AMD EPYC, AMD EPYC 9755).", "PBEsol points that relax a cluster (first steps chosen on PET-OMat-S v1.0.0, corrected to them), in the DFT code (102 atoms): 213 s on 8 vCPUs (AMD EPYC).", "PBEsol points that relax a cluster, in the DFT code, 2 runs (102 atoms): 44 to 268 s each on 8 vCPUs (AMD EPYC).", "PBEsol points that relax a cluster, with the search for lower states (first steps chosen on PET-OMat-S v1.0.0, corrected to them), in the DFT code (102 atoms): 531 s on 32 vCPUs (AMD EPYC 9755).", "PBEsol points that relax a cluster, with the search for lower states, in the DFT code (102 atoms): 546 s on 32 vCPUs (AMD EPYC 9755).", "r²SCAN+rVV10 points that relax a cluster, with the search for lower states, in the DFT code (102 atoms): 6,565 s on 32 vCPUs (Intel Xeon).", "RPBE points that relax a cluster, with the search for lower states, in the DFT code (102 atoms): 693 s on 32 vCPUs (AMD EPYC).", "PBEsol single points of a cluster lifted off its slab, with the search for lower states, in the DFT code (6 atoms): 52 s on 8 vCPUs (Intel Xeon)."]}